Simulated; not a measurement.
{"title": "Ordered monolayers of R–SiMe₂(NMe₂) (R = ethyl) on 4H-SiC(0001), with one OH on each top Si atom", "method": "Plane-wave PAW DFT in VASP 6.6.1, at 0 K with no vibrations. rev-vdW-DF2 relaxed the structures, and r²SCAN+rVV10, optB88-vdW and BEEF-vdW are single points on those. The three vdW-DFs use VASP's recommended PAW datasets at 500 eV, and r²SCAN+rVV10 harder ones at 600 eV. The single points have real-space projectors, a dipole correction and on a metal a finer mesh of k-points than the relaxations. Smearing is Gaussian, of 0.15 eV on a metal and otherwise 0.03, and energies are extrapolated to none. At each density, rigid molecules with extended chains were packed from random starts, the learned potential PET-MAD-S with D3 relaxed and varied the best of those, and DFT relaxed the lowest few. The free molecule is the lowest of up to four conformers, with its chain extended.", "known_errors": "This kind of calculation missed our marks against measured monolayers, each of which was compared at its measured density, or else at the one with the lowest energy per molecule. For 33 layers the change of work function was off by 0.5 to 0.6 eV (69 to 87%, by the functional), mostly too negative, which is about as poor as guessing one value. Only 8 of those were measured from a clean face, and there rev-vdW-DF2 was off by 0.4 eV (56%). The tilts of 22 were off by 23° (109%), mostly too large. The thicknesses of 13 were off by 18%, and the densities of 18 by 19%, both mostly too small. The energies are unchecked. A second, harder search of 55 random layers found a packing over 0.1 eV lower for 3 of them, by up to 0.3 eV (16%). It moved their changes of work function, which depend strongly on the packing, by about 0.14 eV (12%) on average, and by up to 1.6 eV. Finer k-points moved 16 layers' energies by at most 0.02 eV (0.3% on average). The layer is a perfect crystal with at most three molecules in its cell, on a flat face. So small a cell can space the heads unevenly, which overstates a layer's crowding. A real layer has disordered chains, domains and pinholes, and may rebuild the face, as thiolates do on Cu, Ag and Au by binding adatoms. The search started from the stated form of the head, with acidic protons free to move, so another form may be lower. No barrier to forming the layer, or to its falling apart, was calculated. The energies leave out the entropy that a gas loses on binding, and any solvent, so they don't by themselves say which density forms. ", "face": {"name": "4H-SiC(0001), with one OH on each top Si atom", "made": "The slab was cut from the bulk crystal, with 4 bilayers and an H-capped back. The lowest bilayer and its H are held. The best arrangements from annealing with the learned potential PET-MAD-S were at most 0.01 eV lower in DFT. It keeps the lattice constants of r²SCAN+rVV10, and was relaxed again in each layer's own cell.", "reference": "In some cells the clean face takes another form, which in rev-vdW-DF2 lowers its energy by 0.17 eV per nm², and changes its work function by +0.25 eV. The energies and changes of work function all count from that form, whose gain per area and vacuum level are from runs in one such cell.", "caveat": "The full, ordered layer is an idealised ending. It ends on a hexagonally stacked bilayer, which is one of this polytype's two sorts of terrace."}, "molecule": {"formula": "C₆H₁₇NSi", "smiles": "CN(C)[Si](C)(C)CC", "R": "ethyl"}, "equation": "O–H* + R–SiMe₂(NMe₂) → O–SiMe₂R* + HNMe₂", "notation": "* marks what is on the face, and a negative energy is downhill from the clean face and the gas. A tilt is from the face's normal, and the thickness runs from the clean face's highest atom to each molecule's highest, both other than H, and is averaged over the cell's molecules. The change of work function is that of the vacuum level over the face, against that under the slab. It leaves out band bending.", "layers": [{"molecules_per_nm²": 3.05, "area_per_molecule_Å²": 32.8, "molecules_in_the_cell": 1, "k_points": "3×3", "energy_of_the_equation_per_molecule_eV": {"rev-vdW-DF2": -0.39, "r²SCAN+rVV10": -0.49, "optB88-vdW": -0.61, "BEEF-vdW": -0.14}, "energy_per_area_in_rev-vdW-DF2_eV_per_nm²": -1.2, "change_of_work_function_eV": {"rev-vdW-DF2": -0.35, "r²SCAN+rVV10": -0.32, "optB88-vdW": -0.33, "BEEF-vdW": -0.32}, "thickness_Å": 4.0, "each_molecule's_bonds_to_the_face_Å": ["Si–O 1.68"], "packings_relaxed_with_the_potential": 78, "DFT's_other_packings_above_it_eV_per_molecule": [0.01, 0.06]}, {"molecules_per_nm²": 2.44, "area_per_molecule_Å²": 40.9, "molecules_in_the_cell": 1, "k_points": "2×3", "energy_of_the_equation_per_molecule_eV": {"rev-vdW-DF2": -0.16, "r²SCAN+rVV10": -0.27, "optB88-vdW": -0.35, "BEEF-vdW": 0.08}, "energy_per_area_in_rev-vdW-DF2_eV_per_nm²": -0.4, "change_of_work_function_eV": {"rev-vdW-DF2": -0.42, "r²SCAN+rVV10": -0.39, "optB88-vdW": -0.41, "BEEF-vdW": -0.4}, "thickness_Å": 4.1, "each_molecule's_bonds_to_the_face_Å": ["Si–O 1.68"], "packings_relaxed_with_the_potential": 80, "DFT's_other_packings_above_it_eV_per_molecule": [0.04, 0.08]}, {"molecules_per_nm²": 2.04, "area_per_molecule_Å²": 49.1, "molecules_in_the_cell": 1, "k_points": "2×3", "energy_of_the_equation_per_molecule_eV": {"rev-vdW-DF2": -0.42, "r²SCAN+rVV10": -0.5, "optB88-vdW": -0.6, "BEEF-vdW": -0.26}, "energy_per_area_in_rev-vdW-DF2_eV_per_nm²": -0.8, "change_of_work_function_eV": {"rev-vdW-DF2": -0.22, "r²SCAN+rVV10": -0.19, "optB88-vdW": -0.21, "BEEF-vdW": -0.2}, "thickness_Å": 4.0, "each_molecule's_bonds_to_the_face_Å": ["Si–O 1.68"], "packings_relaxed_with_the_potential": 74, "DFT's_other_packings_above_it_eV_per_molecule": [0.06, 0.1]}], "between_the_densities": {"molecules_per_nm²_with_the_lowest_energy_per_molecule": {"rev-vdW-DF2": 2.04, "r²SCAN+rVV10": 2.04, "optB88-vdW": 3.05, "BEEF-vdW": 2.04}, "one_density_is_within_0.05_eV_of_the_lowest_in_every_method": true, "energy_of_each_added_molecule_eV": {"from 2.04 to 2.44 per nm²": {"rev-vdW-DF2": 1.1, "r²SCAN+rVV10": 0.9, "optB88-vdW": 0.9, "BEEF-vdW": 1.8}, "from 2.44 to 3.05 per nm²": {"rev-vdW-DF2": -1.3, "r²SCAN+rVV10": -1.4, "optB88-vdW": -1.6, "BEEF-vdW": -1.0}}, "note": "An added molecule's energy is a small difference between two layers, which magnifies their errors several times."}, "structure_of_one_layer": {"molecules_per_nm²": 3.05, "cell_Å": [[-5.326, 3.075, 0.0], [0.0, -6.15, 0.0], [0.0, 0.0, 36.0]], "atoms_Å": ["C -2.66 1.54 2.10 held", "H -2.66 1.54 1.00 held", "Si -1.78 -3.08 2.73 held", "C -1.78 -3.08 4.63", "Si -2.66 1.54 5.26", "C -2.66 1.53 7.16", "Si -0.88 -4.61 7.77", "C -0.88 -4.62 9.66", "Si -2.65 -4.63 10.29", "O -2.56 -4.75 11.95", "H -2.10 2.18 12.34", "C 0.00 -0.00 2.10 held", "H 0.00 0.00 1.00 held", "Si -4.44 -1.54 2.73 held", "C -4.44 -1.54 4.62", "Si 0.00 -0.00 5.26", "C -5.32 3.07 7.15", "Si -3.54 -3.07 7.80", "C -3.54 -3.08 9.72", "Si -5.32 -3.08 10.28", "O -5.28 -3.13 11.95", "H -0.80 0.27 12.34", "C -2.66 -1.54 2.10 held", "H -2.66 -1.54 1.00 held", "Si -1.78 0.00 2.73 held", "C -1.77 -0.00 4.63", "Si -2.67 -1.54 5.26", "C -2.67 -1.54 7.15", "Si -0.90 -1.53 7.78", "C -0.91 -1.53 9.67", "Si -2.67 -1.54 10.39", "O -2.66 -1.54 12.05", "C 0.00 -3.08 2.10 held", "H 0.00 -3.07 1.00 held", "Si -4.44 1.54 2.73 held", "C -4.44 1.54 4.62", "Si 0.00 -3.07 5.26", "C -5.32 0.00 7.15", "Si -3.55 -0.01 7.80", "C -3.56 -0.01 9.71", "Si -5.35 0.01 10.27", "O -5.51 0.01 11.92", "H -0.01 -2.18 12.30", "Si -2.75 -1.50 13.72", "C -1.26 -0.66 14.52", "C -2.74 -3.22 14.47", "C -4.25 -0.61 14.40", "C -4.36 -0.60 15.93", "H -1.22 0.43 14.35", "H -1.39 -0.80 15.61", "H -0.29 -1.09 14.25", "H -3.53 -3.86 14.06", "H -2.92 -3.10 15.55", "H -1.78 -3.73 14.36", "H -4.21 0.42 14.03", "H -5.15 -1.06 13.95", "H -3.49 -0.13 16.41", "H -4.46 -1.62 16.34", "H -5.25 -0.04 16.26"]}, "run_times": ["rev-vdW-DF2 relaxation of a molecule in VASP, with the learned potential PET-MAD-S choosing the steps, 4 runs (25 atoms): 238 to 501 s each on 32 vCPUs (AMD EPYC, Intel Xeon).", "single points of a molecule in VASP, in rev-vdW-DF2, optB88-vdW, BEEF-vdW (25 atoms): 520 s on 32 vCPUs (AMD EPYC).", "single points of a molecule in VASP, in r²SCAN+rVV10 (25 atoms): 345 s on 32 vCPUs (Intel Xeon).", "rev-vdW-DF2 relaxation of a molecule in VASP, with the learned potential PET-MAD-S choosing the steps (10 atoms): 458 s on 8 vCPUs (AMD EPYC).", "single points of a molecule in VASP, in rev-vdW-DF2, optB88-vdW, BEEF-vdW (10 atoms): 708 s on 8 vCPUs (AMD EPYC).", "single points of a molecule in VASP, in r²SCAN+rVV10 (10 atoms): 599 s on 8 vCPUs (AMD EPYC).", "search over packings with the learned potential PET-MAD-S and D3, 3 runs (59 to 81 atoms): 221 to 448 s each on 16 vCPUs (AMD EPYC, Intel Xeon).", "rev-vdW-DF2 relaxation in VASP, with the learned potential PET-MAD-S choosing the steps, 13 runs (55 to 81 atoms): 177 to 378 s each on 32 vCPUs (AMD EPYC, Intel Xeon).", "rev-vdW-DF2 relaxation in VASP, with the learned potential PET-MAD-S choosing the steps, 2 runs (44 atoms): 303 to 386 s each on 16 vCPUs (AMD EPYC).", "single points in VASP, in rev-vdW-DF2, optB88-vdW, BEEF-vdW, 5 runs (55 to 81 atoms): 152 to 421 s each on 32 vCPUs (AMD EPYC, Intel Xeon).", "single points in VASP, in r²SCAN+rVV10, 6 runs (44 to 81 atoms): 242 to 618 s each on 32 vCPUs (AMD EPYC, Intel Xeon).", "single points in VASP, in rev-vdW-DF2, with spin, 3 runs (59 to 81 atoms): 158 to 221 s each on 32 vCPUs (AMD EPYC, Intel Xeon).", "single points in VASP, in rev-vdW-DF2, optB88-vdW, BEEF-vdW (44 atoms): 304 s on 16 vCPUs (Intel Xeon)."]}